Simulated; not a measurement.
{"series": "added HX (10.2 per nm², or 7 for each (1×1) cell of the unreconstructed face), on a rearranged form of bare β-Ga₂O₃(010)", "what_changes": "the halogen X", "about": "These values are gathered from the members' own records, and the series may have further members that aren't given here. A pair of members is compared in the methods that have both. The methods disagree on it if two put it in opposite orders, each by more than any stated margin, and it's otherwise too close to tell if one is within that margin. Signs are counted likewise. A percentage is null where the mean size is within the margin. Agreement between methods doesn't show that they're right.", "quantities": [{"quantity": "the mean energy of HX(g) → HX(surface, split or whole), in eV", "methods_and_checks": ["r²SCAN+rVV10, on the lowest structures that a search on learned potentials and DFT's relaxations found. A mean or a change counts from the starting surface. RPBE, rev-vdW-DF2 and HSE06 are single points on the r²SCAN+rVV10 structures and lattice, and of those only rev-vdW-DF2 has dispersion. The cell keeps the untreated lattice, so a modified layer can be strained. Energies have no zero-point, thermal or spin–orbit terms, and none is a barrier. These values haven't been checked against measurements. The starting surface is a rearranged form, which a search with nothing added found below the surface as it was first made."], "members": [{"member": "F", "note": "Back bonds broken in the cell: 16. Added atoms that lie beneath a neighbour, other than H on N, O or a halogen: 0. Atoms other than H, N, O, S and halogens that lie over 1.2 Å from the starting places that they best match: 4 Ga (up to 2.9 Å). Still whole: 0 of the 14 HF. New bonds among the surface's own atoms: 6 Ga–O. These changes count from the rearranged start. Of the back bonds of the surface as it was first made it breaks fewer (12), so some may only undo that rearrangement. Formed, and still on the surface: 4 H₂O (4 bonded to an atom of the surface).", "r²SCAN+rVV10": -1.77, "RPBE": -1.01, "rev-vdW-DF2": -1.48, "HSE06": -1.45}, {"member": "Cl", "note": "Back bonds broken in the cell: 14. Added atoms that lie beneath a neighbour, other than H on N, O or a halogen: 2. Atoms other than H, N, O, S and halogens that lie over 1.2 Å from the starting places that they best match: 4 Ga (up to 4.3 Å; 3 lifted by over 1.5 Å, and at most 3.4). Still whole: 0 of the 14 HCl. New bonds among the surface's own atoms: 3 Ga–O. These changes count from the rearranged start. Of the back bonds of the surface as it was first made it breaks fewer (9), so some may only undo that rearrangement. Formed, and still on the surface: 1 H₂O (1 bonded to an atom of the surface).", "r²SCAN+rVV10": -1.61, "RPBE": -0.94, "rev-vdW-DF2": -1.42, "HSE06": -1.35}, {"member": "Br", "note": "Back bonds broken in the cell: 14. Added atoms that lie beneath a neighbour, other than H on N, O or a halogen: 2. Atoms other than H, N, O, S and halogens that lie over 1.2 Å from the starting places that they best match: 4 Ga (up to 4.3 Å; 3 lifted by over 1.5 Å, and at most 3.6). Still whole: 0 of the 14 HBr. New bonds among the surface's own atoms: 3 Ga–O. These changes count from the rearranged start. Of the back bonds of the surface as it was first made it breaks fewer (9), so some may only undo that rearrangement. Formed, and still on the surface: 1 H₂O (1 bonded to an atom of the surface).", "r²SCAN+rVV10": -1.69, "RPBE": -0.96, "rev-vdW-DF2": -1.5, "HSE06": -1.4}], "agreement": {"margin": 0.03, "all methods": {"on_each_member's_sign": {"agree": 3, "disagree": 0}, "on_each_pair's_order": {"agree": 1, "disagree": 0, "too_close_to_tell": 2}}, "RPBE against r²SCAN+rVV10": {"on_each_member's_sign": {"agree": 3, "disagree": 0}, "on_each_pair's_order": {"agree": 2, "disagree": 0, "too_close_to_tell": 1}, "mean_difference": 0.72, "mean_absolute_difference_as_percent_of_the_mean_size": 42.6, "mean_absolute_difference_in_changes_between_members_as_percent_of_their_mean_size": 56.2}, "rev-vdW-DF2 against r²SCAN+rVV10": {"on_each_member's_sign": {"agree": 3, "disagree": 0}, "on_each_pair's_order": {"agree": 2, "disagree": 0, "too_close_to_tell": 1}, "mean_difference": 0.223, "mean_absolute_difference_as_percent_of_the_mean_size": 13.2, "mean_absolute_difference_in_changes_between_members_as_percent_of_their_mean_size": 62.5}, "HSE06 against r²SCAN+rVV10": {"on_each_member's_sign": {"agree": 3, "disagree": 0}, "on_each_pair's_order": {"agree": 3, "disagree": 0}, "mean_difference": 0.29, "mean_absolute_difference_as_percent_of_the_mean_size": 17.2, "mean_absolute_difference_in_changes_between_members_as_percent_of_their_mean_size": 37.5}}}, {"quantity": "the rise of the vacuum level over the slab's inside, in eV", "methods_and_checks": ["r²SCAN+rVV10, on the lowest structures that a search on learned potentials and DFT's relaxations found. A mean or a change counts from the starting surface. RPBE, rev-vdW-DF2 and HSE06 are single points on the r²SCAN+rVV10 structures and lattice, and of those only rev-vdW-DF2 has dispersion. The cell keeps the untreated lattice, so a modified layer can be strained. Energies have no zero-point, thermal or spin–orbit terms, and none is a barrier. These values haven't been checked against measurements. The starting surface is a rearranged form, which a search with nothing added found below the surface as it was first made. A rebuilt layer's shift of levels depends on the structure that its search ended in, which all the methods share. In 76 such layers a second search moved it by a mean 22% (0.24 eV) in r²SCAN+rVV10, and by up to 2 eV, with a change of sign. It moved 78 plain overlayers' shifts by a mean 4%, and seven of those by 0.05 to 0.5 eV."], "members": [{"member": "F", "r²SCAN+rVV10": -0.38, "RPBE": -0.34, "rev-vdW-DF2": -0.36, "HSE06": -0.34}, {"member": "Cl", "r²SCAN+rVV10": 0.28, "RPBE": 0.36, "rev-vdW-DF2": 0.22, "HSE06": 0.32}, {"member": "Br", "r²SCAN+rVV10": 0.21, "RPBE": 0.26, "rev-vdW-DF2": 0.12, "HSE06": 0.24}], "agreement": {"margin": 0.03, "all methods": {"on_each_member's_sign": {"agree": 3, "disagree": 0}, "on_each_pair's_order": {"agree": 3, "disagree": 0}}, "RPBE against r²SCAN+rVV10": {"on_each_member's_sign": {"agree": 3, "disagree": 0}, "on_each_pair's_order": {"agree": 3, "disagree": 0}, "mean_difference": 0.0567, "mean_absolute_difference_as_percent_of_the_mean_size": 19.5, "mean_absolute_difference_in_changes_between_members_as_percent_of_their_mean_size": 6.1}, "rev-vdW-DF2 against r²SCAN+rVV10": {"on_each_member's_sign": {"agree": 3, "disagree": 0}, "on_each_pair's_order": {"agree": 3, "disagree": 0}, "mean_difference": -0.0433, "mean_absolute_difference_as_percent_of_the_mean_size": 19.5, "mean_absolute_difference_in_changes_between_members_as_percent_of_their_mean_size": 16.7}, "HSE06 against r²SCAN+rVV10": {"on_each_member's_sign": {"agree": 3, "disagree": 0}, "on_each_pair's_order": {"agree": 3, "disagree": 0}, "mean_difference": 0.0367, "mean_absolute_difference_as_percent_of_the_mean_size": 12.6, "mean_absolute_difference_in_changes_between_members_as_percent_of_their_mean_size": 1.5}}}, {"quantity": "the energy to take off GaX₃(g), in eV", "methods_and_checks": ["r²SCAN+rVV10. Each value is one local removal from the lowest structure that a search found, with ligands from within 5 Å. What stays behind was only relaxed, so a value is an upper bound, and can jump by several eV between members with the atom that was within reach and how well its hole heals. All the methods share those structures, so their agreement doesn't make such a jump a trend in etching. None has been checked against a measurement. RPBE, rev-vdW-DF2 and HSE06 are single points on the r²SCAN+rVV10 structures and lattice, and of those only rev-vdW-DF2 has dispersion. The cell keeps the untreated lattice, so a modified layer can be strained. Energies have no zero-point, thermal or spin–orbit terms, and none is a barrier."], "members": [{"member": "F", "note": "Bonds cut: 3 Ga–O and 3 Ga–F. It had 3 of its 3 ligands already.", "r²SCAN+rVV10": 5.31, "RPBE": 2.69, "rev-vdW-DF2": 4.26, "HSE06": 4.14}, {"member": "Cl", "note": "Bonds cut: 1 Ga–Cl. It had 3 of its 3 ligands already.", "r²SCAN+rVV10": 1.28, "RPBE": -0.04, "rev-vdW-DF2": 1.12, "HSE06": 0.48}, {"member": "Br", "note": "Bonds cut: 1 Ga–Br. It had 3 of its 3 ligands already.", "r²SCAN+rVV10": 1.14, "RPBE": -0.56, "rev-vdW-DF2": 0.94, "HSE06": 0.16}], "agreement": {"margin": 0.03, "all methods": {"on_each_member's_sign": {"agree": 1, "disagree": 2}, "on_each_pair's_order": {"agree": 3, "disagree": 0}}, "RPBE against r²SCAN+rVV10": {"on_each_member's_sign": {"agree": 1, "disagree": 2}, "on_each_pair's_order": {"agree": 3, "disagree": 0}, "mean_difference": -1.88, "mean_absolute_difference_as_percent_of_the_mean_size": 73.0, "mean_absolute_difference_in_changes_between_members_as_percent_of_their_mean_size": 31.2}, "rev-vdW-DF2 against r²SCAN+rVV10": {"on_each_member's_sign": {"agree": 3, "disagree": 0}, "on_each_pair's_order": {"agree": 3, "disagree": 0}, "mean_difference": -0.47, "mean_absolute_difference_as_percent_of_the_mean_size": 18.2, "mean_absolute_difference_in_changes_between_members_as_percent_of_their_mean_size": 21.3}, "HSE06 against r²SCAN+rVV10": {"on_each_member's_sign": {"agree": 3, "disagree": 0}, "on_each_pair's_order": {"agree": 3, "disagree": 0}, "mean_difference": -0.983, "mean_absolute_difference_as_percent_of_the_mean_size": 38.2, "mean_absolute_difference_in_changes_between_members_as_percent_of_their_mean_size": 8.9}}}, {"quantity": "the energy to take off H₂O(g), in eV", "methods_and_checks": ["r²SCAN+rVV10. Each value is one local removal from the lowest structure that a search found, with ligands from within 5 Å. What stays behind was only relaxed, so a value is an upper bound, and can jump by several eV between members with the atom that was within reach and how well its hole heals. All the methods share those structures, so their agreement doesn't make such a jump a trend in etching. None has been checked against a measurement. RPBE, rev-vdW-DF2 and HSE06 are single points on the r²SCAN+rVV10 structures and lattice, and of those only rev-vdW-DF2 has dispersion. The cell keeps the untreated lattice, so a modified layer can be strained. Energies have no zero-point, thermal or spin–orbit terms, and none is a barrier."], "members": [{"member": "F", "note": "Bonds cut: 1 Ga–O. It had 2 of its 2 ligands already.", "r²SCAN+rVV10": 1.58, "RPBE": 0.66, "rev-vdW-DF2": 1.34, "HSE06": 1.16}, {"member": "Cl", "note": "Bonds cut: 1 O–H and 2 Ga–O. It had 1 of its 2 ligands, and took 1 from other atoms. With the rest in its lowest known form it would be 1.17 eV in r²SCAN+rVV10.", "r²SCAN+rVV10": 1.62, "RPBE": 0.66, "rev-vdW-DF2": 1.34, "HSE06": 1.22}, {"member": "Br", "note": "Bonds cut: 1 Ga–O. It had 2 of its 2 ligands already.", "r²SCAN+rVV10": 1.6, "RPBE": 0.58, "rev-vdW-DF2": 1.36, "HSE06": 1.15}], "agreement": {"margin": 0.03, "all methods": {"on_each_member's_sign": {"agree": 3, "disagree": 0}, "on_each_pair's_order": {"agree": 0, "disagree": 0, "too_close_to_tell": 3}}, "RPBE against r²SCAN+rVV10": {"on_each_member's_sign": {"agree": 3, "disagree": 0}, "on_each_pair's_order": {"agree": 0, "disagree": 0, "too_close_to_tell": 3}, "mean_difference": -0.967, "mean_absolute_difference_as_percent_of_the_mean_size": 60.4, "mean_absolute_difference_in_changes_between_members_as_percent_of_their_mean_size": null}, "rev-vdW-DF2 against r²SCAN+rVV10": {"on_each_member's_sign": {"agree": 3, "disagree": 0}, "on_each_pair's_order": {"agree": 0, "disagree": 0, "too_close_to_tell": 3}, "mean_difference": -0.253, "mean_absolute_difference_as_percent_of_the_mean_size": 15.8, "mean_absolute_difference_in_changes_between_members_as_percent_of_their_mean_size": null}, "HSE06 against r²SCAN+rVV10": {"on_each_member's_sign": {"agree": 3, "disagree": 0}, "on_each_pair's_order": {"agree": 1, "disagree": 0, "too_close_to_tell": 2}, "mean_difference": -0.423, "mean_absolute_difference_as_percent_of_the_mean_size": 26.5, "mean_absolute_difference_in_changes_between_members_as_percent_of_their_mean_size": null}}}]}